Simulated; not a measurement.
{"formula": "LaMn2GeC", "space_group": "Cmcm", "property": "altermagnetism and spin splitting", "method": {"name": "r²SCAN", "program": "dft", "known_error": "Its classing of a given order agreed with a second analysis for all 137 antiferromagnets in our tests, so it is as sure as the calculated order and structure."}, "notes": ["These values belong to the calculated collinear order, which may well not be the real one, and another order would have others.", "In the calculated order, spins are opposed in all of the Mn–Mn pairs at 2.89 Å and in none at 2.95 Å. The real crystal's pattern can be another.", "The remaining notes are on the crystal's structure and ground state.", "r²SCAN can give a metal moments that are too large, or that the real one lacks, and can choose the wrong order."], "structure": {"cell": {"a": 3.897, "b": 11.485, "c": 7.539}, "sites": [["La", "4c", 0, 0.4561, 0.25], ["Mn", "8f", 0, 0.1639, 0.0542], ["Ge", "4c", 0, 0.7327, 0.25], ["C", "4a", 0, 0, 0]], "relaxed_in": "r²SCAN", "starting_structure": "a guess, made by putting other elements into a structure that a learned potential had relaxed, and scaling its cell"}, "values": {"is_altermagnet": false, "largest_spin_moment_within_a_sphere_μB": 2.88, "best_other_order_less_best_altermagnet_meV_per_magnetic_atom": -129}, "ground_state": {"method": "r²SCAN", "program": "dft", "energy_above_hull_meV_per_atom": 59, "magnetic_order": "antiferromagnetic"}, "notes_on_the_results": {"notes": ["It isn't an altermagnet, since an inversion takes one spin's atoms to the other's, which makes the two spins' bands the same at every k-point. Of the orders that were searched, the best altermagnet lies 129 meV per Mn higher. That compares the best order of each sort on the structure and k-points of the search's rougher runs, and so leaves out what each gains by relaxing."]}}